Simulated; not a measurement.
{"material": "amorphous Si₆₅Al₂₉Ti₆ oxide", "family": "silicate, aluminate and oxynitride glasses", "design": {"Al": 29, "Mg": 0, "Sr": 0, "La": 0, "Y": 0, "Sc": 0, "Ta": 0, "Ti": 6, "nitrogen": 0}, "nominal_atomic_percent": {"Si": 22.77, "Al": 10.16, "Ti": 2.1, "O": 64.97}, "method": "One small cell of this glass, which a learned potential quenched from the melt. r²SCAN in the DFT code relaxed the atoms without spin, in a cell whose volume the potential had set, and HSE06 was run on the result. A gap lies between a cell's highest filled and lowest empty levels at Γ, so tail and defect states count. The formation energy is from the elements' crystals and O₂ and N₂ molecules, with no correction. The quench is many orders of magnitude faster than any real melt's, and the glass has no hydrogen or pores, so a deposited film may be denser or lighter. This composition may crystallise or unmix when it is really melted.", "check_against_measurements": "None of these values has been checked against measurements.", "atoms_in_the_cell": {"Al": 8, "O": 52, "Si": 18, "Ti": 2}, "shows_crystalline_order": false, "formation_energy_ev_per_atom": -2.957, "r2scan_gap_ev": 3.243, "hse06_gap_ev": 4.652, "relaxation": {"converged": true, "steps": 4, "energy_change_ev": -0.074, "largest_force_left_ev_per_angstrom": 0.051}, "structure_from_the_learned_potential": {"cubic_cell_side_angstrom": 10.5, "positions_angstrom": {"Al": [[8.33, 7.059, 10.361], [1.999, 6.407, 6.452], [10.313, 0.274, 1.743], [6.003, 8.378, 5.375], [6.843, 1.019, 5.049], [1.807, 2.705, 2.701], [7.323, 4.489, 8.784], [0.117, 0.858, 8.911]], "O": [[5.051, 8.345, 1.518], [6.616, 6.746, 5.193], [3.511, 10.32, 7.488], [3.148, 5.811, 7.656], [4.881, 8.701, 4.153], [3.74, 10.395, 2.471], [8.805, 4.933, 7.941], [5.419, 4.76, 1.296], [0.704, 4.266, 6.463], [9.109, 7.976, 3.951], [1.9, 8.113, 7.038], [7.48, 1.765, 3.641], [2.788, 8.001, 2.797], [2.998, 5.556, 2.07], [7.617, 1.514, 6.487], [8.764, 4.891, 5.359], [4.329, 6.651, 10.236], [7.261, 9.682, 4.953], [0.682, 0.636, 0.217], [0.956, 1.096, 3.075], [9.113, 8.694, 6.509], [9.77, 10.436, 4.653], [0.616, 6.622, 2.822], [2.391, 6.216, 4.762], [7.438, 5.353, 2.767], [0.135, 6.488, 6.795], [5.697, 5.142, 8.424], [5.519, 8.726, 6.98], [3.503, 4.485, 10.0], [6.805, 7.816, 10.091], [5.514, 4.028, 4.521], [8.658, 0.767, 1.575], [6.144, 0.429, 8.342], [7.149, 2.794, 8.802], [0.771, 1.877, 5.61], [1.836, 10.115, 5.345], [8.919, 0.846, 8.67], [3.696, 2.444, 2.971], [1.409, 2.086, 8.958], [8.987, 7.219, 1.404], [5.851, 1.26, 1.613], [9.52, 7.633, 9.149], [3.117, 3.162, 5.499], [0.091, 9.155, 2.153], [7.676, 5.293, 10.45], [3.371, 1.497, 0.472], [5.129, 1.427, 4.991], [1.248, 3.786, 3.877], [1.435, 3.018, 1.076], [0.781, 10.048, 7.867], [7.568, 3.144, 1.37], [4.619, 9.134, 9.477]], "Si": [[4.179, 5.422, 8.792], [9.955, 7.744, 2.54], [4.138, 8.857, 2.78], [8.832, 9.163, 4.986], [7.423, 1.679, 2.053], [7.058, 4.653, 1.369], [5.009, 9.809, 8.03], [9.736, 5.07, 6.649], [2.135, 9.729, 6.915], [3.997, 5.322, 0.828], [7.482, 1.401, 8.086], [0.725, 0.592, 4.66], [1.477, 3.326, 5.392], [4.438, 2.809, 4.588], [2.187, 6.555, 3.188], [4.264, 1.254, 1.826], [1.831, 1.907, 10.496], [5.293, 8.071, 10.462]], "Ti": [[10.337, 8.166, 7.703], [7.078, 5.176, 4.559]]}}, "structure_relaxed_by_dft": {"cubic_cell_side_angstrom": 10.5, "positions_angstrom": {"Al": [[8.332, 7.063, 10.343], [2.017, 6.42, 6.449], [10.31, 0.273, 1.753], [5.988, 8.364, 5.36], [6.855, 1.042, 5.068], [1.799, 2.718, 2.704], [7.324, 4.465, 8.79], [0.118, 0.856, 8.937]], "O": [[5.054, 8.334, 1.506], [6.593, 6.725, 5.168], [3.514, 10.322, 7.485], [3.164, 5.809, 7.649], [4.862, 8.693, 4.14], [3.743, 10.388, 2.465], [8.805, 4.921, 7.936], [5.422, 4.764, 1.288], [0.701, 4.268, 6.462], [9.109, 7.971, 3.942], [1.899, 8.116, 7.037], [7.489, 1.807, 3.667], [2.769, 8.008, 2.777], [3.003, 5.569, 2.057], [7.63, 1.528, 6.508], [8.745, 4.896, 5.354], [4.352, 6.633, 10.205], [7.254, 9.675, 4.951], [0.685, 0.639, 0.23], [0.949, 1.104, 3.092], [9.098, 8.694, 6.503], [9.752, 10.443, 4.65], [0.611, 6.616, 2.822], [2.403, 6.243, 4.754], [7.427, 5.379, 2.762], [0.141, 6.493, 6.782], [5.707, 5.131, 8.413], [5.5, 8.713, 6.967], [3.514, 4.485, 9.99], [6.806, 7.818, 10.073], [5.524, 4.015, 4.538], [8.657, 0.776, 1.591], [6.152, 0.405, 8.337], [7.157, 2.775, 8.832], [0.76, 1.888, 5.623], [1.817, 10.115, 5.37], [8.922, 0.832, 8.696], [3.681, 2.442, 2.981], [1.434, 2.069, 8.96], [8.997, 7.224, 1.388], [5.862, 1.273, 1.648], [9.524, 7.64, 9.125], [3.114, 3.16, 5.507], [0.103, 9.153, 2.161], [7.682, 5.298, 10.442], [3.379, 1.493, 0.481], [5.131, 1.42, 5.01], [1.229, 3.792, 3.881], [1.427, 3.019, 1.074], [0.784, 10.033, 7.896], [7.576, 3.157, 1.372], [4.605, 9.122, 9.462]], "Si": [[4.193, 5.422, 8.788], [9.96, 7.739, 2.534], [4.134, 8.847, 2.759], [8.82, 9.164, 4.971], [7.432, 1.702, 2.079], [7.058, 4.665, 1.364], [5.011, 9.803, 8.026], [9.725, 5.08, 6.633], [2.132, 9.728, 6.935], [3.998, 5.326, 0.814], [7.488, 1.382, 8.106], [0.716, 0.594, 4.673], [1.477, 3.328, 5.394], [4.445, 2.802, 4.605], [2.183, 6.56, 3.179], [4.271, 1.256, 1.834], [1.844, 1.897, 0.005], [5.296, 8.061, 10.443]], "Ti": [[10.332, 8.177, 7.679], [7.069, 5.17, 4.536]]}}, "run_times": ["a learned potential's quench at 7 K/ps in LAMMPS, 4 melts to a run, 4 runs (397 to 402 atoms): 3,678 to 3,863 s each on 4 vCPUs (AMD EPYC).", "a learned potential's quench of 6 small cells in LAMMPS (80 atoms): 198 s on 4 vCPUs (AMD EPYC).", "r²SCAN relaxation, 6 runs (80 atoms): 28 to 82 s each on 16 vCPUs (AMD EPYC, Intel Xeon).", "r²SCAN single point, 6 runs (80 atoms): 6 to 51 s each on 16 vCPUs (AMD EPYC, Intel Xeon).", "HSE06 single point, 6 runs (80 atoms): 12 to 36 s each on 16 vCPUs (AMD EPYC, Intel Xeon)."]}